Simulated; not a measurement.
{"formula": "Y2AuGe2", "space_group": "C2/m", "property": "plasma frequency and Fermi velocity", "method": {"name": "r²SCAN", "program": "The DFT code and BoltzTraP2 26.3.1", "known_error": "In our tests on 28 metals, its plasma frequencies missed the measured ones by 13% in the median and were mostly too high, most of all in the magnets Fe and FeSn, at 1.7 and 2.6 times the measured."}, "notes": ["BoltzTraP2 interpolated the bands from 263 irreducible k-points. The sums over the Fermi surface are at 300 K, without spin–orbit coupling. The plasma frequency is Drude's, unscreened. All electrons are taken to have one mean free path λ, which isn't calculated. Correlations that make electrons heavier are left out.", "These are the figures of the magnetic order that is given, and can change much with that order."], "caution": "The crystal's structure or ground state is in some doubt; see the notes after the results.", "values": {"plasma_frequency_eV": 2.78, "rms_fermi_velocity_1e5_m_per_s": 3.69, "resistivity_times_mean_free_path_1e-16_ohm_m2": 27.3, "lowest_plasma_frequency_eV": 2.28, "highest_plasma_frequency_eV": 3.32, "resistivity_times_mean_free_path_along_best_axis_1e-16_ohm_m2": 19.7, "resistivity_times_mean_free_path_along_worst_axis_1e-16_ohm_m2": 38.3, "spin_polarisation_of_current_percent": 22}, "structure": {"cell": {"a": 10.764, "b": 4.324, "c": 10.369, "beta": 117.41}, "sites": [["Y", "4i", 0.0036, 0, 0.323], ["Y", "4i", 0.1865, 0, 0.1044], ["Au", "4i", 0.282, 0, 0.6575], ["Ge", "4i", 0.3646, 0, 0.4352], ["Ge", "4i", 0.4666, 0, 0.1081]], "relaxed_in": "r²SCAN", "starting_structure": "a guess, made by putting other elements into a known structure and scaling its cell"}, "ground_state": {"method": "r²SCAN", "program": "dft", "energy_above_hull_meV_per_atom": 51, "magnetic_order": "ferromagnetic"}, "notes_on_the_results": {"notes": ["The plasma frequency is 3.32 eV at 4° from [10−1], 2.64 at 7° from [101] and 2.28 along b, with a root mean square of 2.78.", "The resistivity times λ is 19.7 × 10⁻¹⁶ Ω m² at 6° from [10−1], 30.3 at 9° from [101] and 38.3 along b, with a harmonic mean of 27.3.", "The mean plasma frequency is 2.17 eV for the majority spin and 1.74 eV for the minority spin, which add in squares. In these sums the two spins have 0.15 and 0.31 states per eV and atom, with root-mean-square velocities of 5.04 and 2.80 × 10⁵ m/s. With one relaxation time, the current's spin polarisation is 22%, in favour of the majority spin.", "The remaining notes are on the crystal's structure and ground state.", "DFT often gives a metal weak moments that the real one lacks, so this one's may not be real."]}, "run_times": {"this_property": ["r²SCAN single point with band energies, 3 runs (10 atoms, 480 k-points, spin-polarised): from 25 s (bands at 128 k-points) to 73 s (bands at 263 k-points) on 16 vCPUs, summing to 2.3 min.", "BoltzTraP2, band interpolation and Boltzmann transport, 2 runs (10 atoms, 11 bands): 4 s (128 irreducible k-points) and 5 s (263 irreducible k-points) on 4 vCPUs (AMD EPYC).", "Together these used 38 vCPU-minutes."]}}